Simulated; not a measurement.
{"formula": "Ni2GeSe4", "space_group": "Pnma", "property": "orbital make-up of the electronic states", "method": {"name": "r²SCAN, with Löwdin's projections of the states", "program": "our DFT code", "known_error": "In our tests on 61 crystals, our DFT code and VASP agreed within 0.05 eV on a centre and 1 point on a share nine times in ten, but another choice of orbitals often changes a share by 10 to 60% of itself, and typically moves a centre by 0.1 eV, or by 0.3 for an early metal's d and 0.7 for a metal's p."}, "notes": ["Our DFT code projects the states on free atoms' orbitals, made orthogonal by Löwdin's method, and our own script averages over energy, so counts and shares are approximate.", "A shell's centre is the mean energy of the middle 80% of its filled states, over all its element's atoms, and its marks are the means around their 10% and 90% points. Its count includes its share of the bonds, so a formally empty shell has one too.", "Energies are from the valence-band top, and states are counted down to −12 eV, or −17 for Ge 4s, Ge 4p and Se 4p. A shell may have gaps between its marks, so its centre is a mean and needn't be a level. Weight in a distant band can pull a mark far out, and the centre too.", "The shares of the highest filled and the lowest empty state are means over any states that are degenerate with them. Those within 0.3 eV can differ, since a flatter band nearby can outweigh that state.", "The rest of the states lies in shells that aren't named, such as most elements' outer s, or in no orbital, as between the atoms. Most metals' empty p shells aren't projected on, so their neighbours' counts and shares take in part of that weight.", "These states are calculated without spin–orbit coupling, which would split Se 4p.", "The remaining notes are on the crystal's structure and ground state.", "r²SCAN's large moments can open a gap in a chalcogenide or pnictide of Fe, Co or Ni that is really a metal, as FeSe is, though a real gap may also be over twice as wide.", "r²SCAN can choose the wrong magnetic order, or give one to a crystal that really has none."], "caution": "The crystal's structure or ground state is in some doubt; see the notes after the results.", "values": {"filled_shells": {"Ni 3d": {"electrons_per_atom": 8.5, "centre_eV": -2.4, "lower_mark_eV": -4.2, "upper_mark_eV": -1.2}, "Ge 4s": {"electrons_per_atom": 1.3, "centre_eV": -9.94, "lower_mark_eV": -14.8, "upper_mark_eV": -5.7}, "Ge 4p": {"electrons_per_atom": 2.2, "centre_eV": null, "lower_mark_eV": null, "upper_mark_eV": -2.1}, "Se 4p": {"electrons_per_atom": 4.6, "centre_eV": -3.23, "lower_mark_eV": -6.0, "upper_mark_eV": -0.8}}, "shares_within_0.3_eV_of_the_valence_band_top_percent": {"Se 4p": 67, "Ni 3d": 27, "Ge 4p": 2, "the rest": 4}, "shares_within_0.3_eV_of_the_conduction_band_bottom_percent": {"Ni 3d": 64, "Se 4p": 24, "Ge 4s": 3, "Ge 4p": 3, "the rest": 6}, "shares_of_the_highest_filled_state_percent": {"Se 4p": 71, "Ni 3d": 24, "Ge 4p": 2, "the rest": 2}, "shares_of_the_lowest_empty_state_percent": {"Ni 3d": 74, "Se 4p": 15, "Ge 4p": 3, "Ge 4s": 1, "the rest": 7}}, "structure": {"cell": {"a": 12.704, "b": 7.383, "c": 6.069}, "sites": [["Ni", "4a", 0, 0, 0], ["Ni", "4c", 0.2346, 0.25, 0.4961], ["Ge", "4c", 0.4131, 0.25, 0.0753], ["Se", "4c", 0.0793, 0.25, 0.2463], ["Se", "4c", 0.4098, 0.25, 0.6864], ["Se", "8d", 0.1687, 0.5019, 0.7568]], "relaxed_in": "r²SCAN", "starting_structure": "a guess, made by putting other elements into another crystal's structure, and relaxing or resizing it with learned potentials"}, "ground_state": {"method": "r²SCAN", "program": "our DFT code", "energy_above_hull_meV_per_atom": 15, "magnetic_order": "antiferromagnetic"}, "notes_on_the_results": {"notes": ["Part of Ge 4p lies far down, among the s bands, which pull its lower mark down to −13.5 eV, and can pull its centre too, which comes out at −6.20 eV, so neither is given as a value.", "The remaining notes are on the crystal's structure and ground state.", "A non-collinear magnetic order, of which none was calculated, is likely to be lower.", "In its magnetic order, a distortion shifts atoms by up to 0.07 Å, which is averaged out in the structure that is given."]}, "run_times": {"this_property": ["Our DFT code, r²SCAN single point with density of states (28 atoms, 60 k-points, 360-point k-mesh for the density of states, spin-polarised): 20 min on 16 vCPUs (Intel Xeon)."]}}